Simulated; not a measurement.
{"material": "amorphous Si₅₂Al₄₈ oxynitride with 22% N", "family": "silicate, aluminate and oxynitride glasses", "design": {"Al": 48, "Mg": 0, "Sr": 0, "La": 0, "Y": 0, "Sc": 0, "Ta": 0, "Ti": 0, "nitrogen": 22}, "nominal_atomic_percent": {"Si": 20.11, "Al": 18.56, "O": 47.83, "N": 13.49}, "method": "One small cell of this glass, which a learned potential quenched from the melt. r²SCAN in the DFT code relaxed the atoms without spin, in a cell whose volume the potential had set, and HSE06 was run on the result. A gap lies between a cell's highest filled and lowest empty levels at Γ, so tail and defect states count. The formation energy is from the elements' crystals and O₂ and N₂ molecules, with no correction. The quench is many orders of magnitude faster than any real melt's, and the glass has no hydrogen or pores, so a deposited film may be denser or lighter. This composition may crystallise, unmix or lose nitrogen when it is really melted.", "check_against_measurements": "None of these values has been checked against measurements.", "atoms_in_the_cell": {"Al": 15, "N": 11, "O": 38, "Si": 16}, "shows_crystalline_order": false, "formation_energy_ev_per_atom": -2.501, "r2scan_gap_ev": 3.544, "hse06_gap_ev": 4.473, "relaxation": {"converged": true, "steps": 5, "energy_change_ev": -0.066, "largest_force_left_ev_per_angstrom": 0.022}, "structure_from_the_learned_potential": {"cubic_cell_side_angstrom": 9.966, "positions_angstrom": {"Al": [[0.419, 6.587, 3.009], [7.491, 7.068, 4.111], [2.673, 4.902, 9.916], [8.932, 2.601, 8.685], [3.885, 1.882, 8.178], [9.617, 6.96, 5.717], [4.176, 0.006, 0.246], [1.663, 1.8, 9.844], [9.845, 4.505, 0.961], [8.093, 5.675, 8.345], [2.649, 4.255, 2.914], [4.431, 9.128, 3.271], [2.076, 8.802, 5.327], [2.991, 4.248, 5.99], [6.443, 1.582, 4.473]], "N": [[8.136, 9.132, 0.583], [5.265, 9.641, 1.697], [7.406, 1.184, 2.664], [6.274, 5.836, 4.746], [7.285, 7.916, 2.518], [8.849, 3.086, 1.78], [3.758, 1.927, 0.083], [2.611, 9.728, 3.662], [9.926, 2.386, 7.024], [3.325, 2.519, 2.932], [6.475, 5.133, 7.427]], "O": [[6.1, 8.981, 6.548], [3.87, 3.133, 6.997], [1.143, 7.412, 4.756], [1.247, 4.353, 5.679], [2.326, 1.806, 5.426], [6.226, 3.177, 5.133], [7.447, 6.604, 9.713], [4.921, 7.423, 8.176], [1.723, 6.337, 0.115], [9.592, 2.644, 4.318], [3.529, 4.946, 4.274], [9.254, 6.473, 7.309], [7.589, 0.761, 5.476], [2.152, 1.367, 8.101], [8.241, 8.177, 5.437], [1.764, 0.662, 1.203], [4.329, 7.525, 3.976], [5.844, 3.086, 1.561], [0.003, 0.491, 3.021], [4.821, 0.737, 4.36], [9.055, 6.254, 4.133], [4.046, 5.82, 6.329], [3.477, 8.771, 6.354], [3.948, 5.085, 8.794], [8.974, 4.328, 9.23], [3.042, 8.644, 0.151], [9.289, 6.325, 1.464], [3.612, 4.427, 1.394], [7.428, 2.1, 9.62], [4.613, 0.15, 8.373], [1.133, 5.012, 2.515], [0.464, 8.6, 9.379], [8.44, 4.344, 5.898], [9.844, 1.192, 9.429], [8.43, 9.588, 7.801], [1.389, 3.597, 0.123], [0.934, 9.779, 6.23], [1.15, 8.152, 1.991]], "Si": [[7.327, 2.455, 1.24], [9.159, 9.628, 9.275], [1.347, 9.779, 2.472], [7.649, 9.411, 6.373], [1.252, 1.309, 6.698], [6.808, 4.547, 5.809], [1.64, 7.916, 0.302], [9.807, 3.475, 5.721], [9.075, 1.879, 2.996], [3.243, 1.347, 4.13], [4.723, 8.797, 7.345], [4.957, 5.825, 7.799], [4.225, 2.841, 1.455], [8.046, 7.379, 1.013], [6.977, 9.507, 1.862], [4.621, 6.138, 4.732]]}}, "structure_relaxed_by_dft": {"cubic_cell_side_angstrom": 9.966, "positions_angstrom": {"Al": [[0.408, 6.583, 3.021], [7.492, 7.061, 4.112], [2.67, 4.913, 9.921], [8.929, 2.596, 8.685], [3.892, 1.885, 8.168], [9.613, 6.965, 5.737], [4.19, 0.007, 0.239], [1.672, 1.798, 9.84], [9.835, 4.509, 0.942], [8.091, 5.693, 8.349], [2.664, 4.259, 2.907], [4.42, 9.121, 3.249], [2.082, 8.789, 5.325], [3.002, 4.248, 5.995], [6.448, 1.591, 4.468]], "N": [[8.141, 9.131, 0.589], [5.279, 9.651, 1.691], [7.415, 1.193, 2.669], [6.284, 5.831, 4.751], [7.284, 7.924, 2.534], [8.855, 3.082, 1.765], [3.747, 1.923, 0.077], [2.61, 9.731, 3.657], [9.901, 2.376, 7.014], [3.309, 2.515, 2.92], [6.474, 5.127, 7.438]], "O": [[6.096, 8.959, 6.54], [3.897, 3.115, 6.965], [1.143, 7.403, 4.76], [1.251, 4.347, 5.688], [2.314, 1.807, 5.42], [6.253, 3.176, 5.139], [7.445, 6.619, 9.722], [4.912, 7.414, 8.192], [1.715, 6.347, 0.105], [9.588, 2.677, 4.31], [3.548, 4.93, 4.275], [9.273, 6.499, 7.336], [7.575, 0.757, 5.478], [2.156, 1.35, 8.085], [8.244, 8.176, 5.441], [1.745, 0.662, 1.197], [4.33, 7.522, 3.975], [5.841, 3.049, 1.578], [0.004, 0.506, 3.041], [4.815, 0.746, 4.345], [9.055, 6.244, 4.154], [4.05, 5.823, 6.326], [3.47, 8.773, 6.369], [3.923, 5.075, 8.775], [8.965, 4.326, 9.225], [3.049, 8.644, 0.141], [9.276, 6.324, 1.486], [3.627, 4.421, 1.389], [7.413, 2.105, 9.62], [4.632, 0.15, 8.376], [1.154, 5.029, 2.522], [0.459, 8.594, 9.355], [8.451, 4.358, 5.931], [9.845, 1.191, 9.418], [8.413, 9.585, 7.804], [1.388, 3.601, 0.119], [0.921, 9.768, 6.209], [1.141, 8.168, 1.983]], "Si": [[7.33, 2.447, 1.24], [9.154, 9.628, 9.271], [1.343, 9.79, 2.468], [7.646, 9.402, 6.371], [1.234, 1.298, 6.691], [6.82, 4.547, 5.823], [1.635, 7.932, 0.288], [9.801, 3.484, 5.726], [9.076, 1.89, 2.998], [3.235, 1.352, 4.134], [4.725, 8.788, 7.357], [4.954, 5.821, 7.804], [4.229, 2.833, 1.447], [8.038, 7.382, 1.032], [6.998, 9.517, 1.877], [4.638, 6.131, 4.731]]}}, "run_times": ["a learned potential's quench at 7 K/ps in LAMMPS, 4 melts to a run, 4 runs (398 to 401 atoms): 3,716 to 3,950 s each on 4 vCPUs (AMD EPYC).", "a learned potential's quench of 6 small cells in LAMMPS (80 atoms): 236 s on 4 vCPUs (AMD EPYC).", "r²SCAN relaxation, 6 runs (78 to 83 atoms): 14 to 52 s each on 16 vCPUs (AMD EPYC, Intel Xeon).", "r²SCAN single point, 6 runs (78 to 83 atoms): 5 to 7 s each on 16 vCPUs (AMD EPYC).", "HSE06 single point, 6 runs (78 to 83 atoms): 10 to 15 s each on 16 vCPUs (AMD EPYC)."]}